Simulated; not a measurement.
{"formula": "BaCu2Sb2", "space_group": "C2/m", "property": "plasma frequency and Fermi velocity", "method": {"name": "r²SCAN", "program": "The DFT code and BoltzTraP2 26.3.1", "known_error": "In our tests on 28 metals, its plasma frequencies missed the measured ones by 13% in the median and were mostly too high, most of all in the magnets Fe and FeSn, at 1.7 and 2.6 times the measured."}, "notes": ["BoltzTraP2 interpolated the bands from 432 irreducible k-points. The sums over the Fermi surface are at 300 K, without spin–orbit coupling. The plasma frequency is Drude's, unscreened. All electrons are taken to have one mean free path λ, which isn't calculated. Correlations that make electrons heavier are left out."], "structure": {"cell": {"a": 12.234, "b": 4.483, "c": 4.687, "beta": 110.71}, "sites": [["Ba", "2a", 0, 0, 0], ["Cu", "4i", 0.2473, 0, 0.8324], ["Sb", "4i", 0.3585, 0, 0.4233]], "relaxed_in": "r²SCAN", "starting_structure": "a guess, made by putting other elements into another crystal's structure, and relaxing or resizing it with learned potentials"}, "values": {"plasma_frequency_eV": 3.72, "rms_fermi_velocity_1e5_m_per_s": 7.36, "resistivity_times_mean_free_path_1e-16_ohm_m2": 27.3, "lowest_plasma_frequency_eV": 2.36, "highest_plasma_frequency_eV": 4.72, "resistivity_times_mean_free_path_along_best_axis_1e-16_ohm_m2": 18.5, "resistivity_times_mean_free_path_along_worst_axis_1e-16_ohm_m2": 59.2}, "ground_state": {"method": "r²SCAN", "program": "dft", "energy_above_hull_meV_per_atom": 0, "magnetic_order": "none"}, "notes_on_the_results": {"notes": ["The plasma frequency is 4.72 eV along a, 3.69 along b and 2.36 normal to the ab plane, with a root mean square of 3.72. On their own k-mesh, these sums have 0.24 states per eV and atom at the Fermi level.", "The resistivity times λ is 18.5 × 10⁻¹⁶ Ω m² along a, 25.6 along b and 59.2 normal to the ab plane, with a harmonic mean of 27.3."]}, "run_times": {"this_property": ["r²SCAN single point with band energies (5 atoms, 392 k-points, bands at 165 k-points): 21 s on 4 vCPUs (Intel Xeon).", "r²SCAN single point with band energies, 2 runs (5 atoms, 392 k-points): 8 s (bands at 320 k-points) and 14 s (bands at 432 k-points) on 16 vCPUs.", "BoltzTraP2, band interpolation and Boltzmann transport, 2 runs (5 atoms, 3 bands): 4 s (165 irreducible k-points) and 4 s (432 irreducible k-points) on 4 vCPUs (AMD EPYC).", "Together these used 7.8 vCPU-minutes."]}}